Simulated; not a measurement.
{"film": "amorphous Ga–Zn oxide (Ga:Zn = 1:5)", "defect": "an oxygen vacancy", "series": "Oxygen vacancies in amorphous Ga–Zn oxide (Ga:Zn = 1:5), from site to site", "method": "Plane-wave PAW DFT in our DFT code, at the one k-point (¼, ¼, ¼) and at the film's own fixed lattice. r²SCAN found the structures, with the middle of a smooth cutoff at 330 eV in the searches and then at 540 eV. HSE06, DD-PBE0 and HISS are single points at those structures, at 510 eV. DD-PBE0 has 1/ε∞ = 0.288 of exact exchange, by the film's calculated ε∞, and HISS is a double range-separated hybrid. An even number of electrons was relaxed without spin, and then tested for a lower magnetic state in r²SCAN, but in the hybrids only at saddles with a narrow gap. \"HSE06, relaxed\" is no single point, but has each structure converged again in HSE06. At each charge DFT relaxed starting structures about the site, and for a full shell that stayed there a learned potential proposed more. The lowest form at the site was taken, which needn't be the lowest in the cell. Where hops were searched, it then settled, step by step, into any lower minimum that it reaches with its electrons kept, either over less than 0.2 eV or, if that minimum is no hop away, by a way no higher than its lowest hop. Values are for the settled form unless they say otherwise. A vacancy lies at that O site of the perfect film which is left over when all O are matched to those by the least movement, so it can move while trapped electrons stay on some of the same metals. An ionised one often settles at another site, and its main level then includes that move. Annealing, which wasn't done, would let an ionised one find lower sites and the glass close up further about it, and so raise its levels. A hop moves an O or H by over 1.5 Å to another site, or changes what an H is bonded to. It keeps any trapped electrons at every minimum and saddle on its way, and in r²SCAN has a barrier back of at least 0.15 eV. Its barrier is r²SCAN's highest saddle over the start, with no zero-point energy or correction for images. Where it has several, those within 0.1 eV of that one were tested too, and some lower ones, as where its prefactor is large. Its rate adds the waiting time over any of them that lengthens the wait by a quarter or more in some method. An untested one may still be the slowest. A rate is along that one way, and counts no time in any minimum but the start. A hop's end may fall further. A single hop may be undone, so these aren't the activation energies of diffusion. Climbing-image nudged elastic bands (NEBs) ran towards the likeliest neighbouring minima. A saddle was sought at each hump, and any that converged was relaxed down both sides, until saddles, or NEBs with no hump, joined the two ends, or a few rounds had run. The lowest hops found are given, with each sort of end in turn. Rates are from harmonic transition-state theory with quantum modes and no thermal expansion, times Skodje and Truhlar's tunnelling factor for a parabolic barrier. A prefactor is one saddle's rate divided by exp(−barrier/kT), so it includes the zero-point energy, which the barrier leaves out. Every method's rate has r²SCAN's prefactor, in which any other mode within 15 cm⁻¹ of zero counts as 15. The modes are the whole cell's, at the lower cutoff. Structures and charges are r²SCAN's. In, Ga and Zn count as bonded to O within 2.65, 2.35 and 2.5 Å, and to H within 2.45, 2.2 and 2.25. A bond to O is broken or made if it passes that by 0.15 Å on both sides. Coordinates are in Å from the O, the vacant site, the H or the middle of two H.", "film's_making": "The film is modelled by 7 cubic, periodic and stoichiometric cells of 150 atoms, with no surface and no hydrogen of their own. A learned potential cooled each from a melt, at 30 K/ps from 1,900 to 700 K, at no pressure. Most compositions were cooled more slowly, but those like this one then tend to crystallise. 1 more of this film's cells was dropped for beginning to crystallise. r²SCAN relaxed the cells to zero pressure, though a cube keeps a shear stress of about 1 GPa, and aged them: it put a vacancy (neutral, and +2) or a proton at each O, or a hydride beside each metal atom, relaxed, undid that and relaxed again, and kept any form that was over 0.04 eV lower with no O–O or metal–metal bond. A wider search can still find lower ones. A sputtered or ALD film isn't made so, and its structure may differ.", "known_errors": "At 34 sites r²SCAN's search was repeated with twice the effort and another seed. Of their 50 lowest barriers, 37 stayed within 0.05 eV. The rest moved by a median of 24%, and three several-fold, mostly as the defect began in another form. At the full cutoff and with opposite finite differences, 12 hops' r²SCAN prefactors moved by 0.08 of a decade (root mean square; 20%), but the harmonic approximation itself wasn't tested. Converged again in cells eight times as large, in r²SCAN at the lower cutoff, 61 barriers moved by 0.10 eV (root mean square; 12% of their mean), and most where the defect rearranges the film widely. Nine more had saddles whose filled level lay over r²SCAN's conduction edge or within 0.3 eV of it, and at least four of those ionised. Even with their electrons kept at the defect, the nine fell by 25% on average (17% in HSE06 at those structures), and two by over 75%. At the same structures, 31 r²SCAN barriers differed in VASP by 0.05 eV (root mean square; 6%). Against the RPA at the same structures, 36 barriers of defects with H were on average 12% lower in r²SCAN, and 7 to 8% in HSE06 and DD-PBE0, while HISS's scattered by 12%. For 24 of bare vacancies, the root mean square difference was 5% in HSE06 and DD-PBE0, 10% in r²SCAN and 14% in HISS. ", "lab_check": "We found no measured barrier or rate that is known to be this defect's, so these values are unchecked. Models of films' anneals and transistors' drift that were built on like calculations have missed their tests against measurements.", "cell": {"atoms": "Ga12 Zn60 O78", "side_Å": 12.24, "film's_density_g/cm³": 5.27}, "site": "cell 6, site 72 (Ga2Zn), an O that was chosen at random, apart from its cell's others", "charges": [{"charge": "+2", "start": {"vacant_O_site_in_the_perfect_film,_which_isn't_the_chosen_one": {"its_metals_(and_how_many_O_each_has)": "Ga at 1.93 Å (4 O), Zn at 1.99 Å (4 O), Zn at 2.06 Å (5 O), Zn at 2.16 Å (4 O)", "Bader_charge_e": -1.29, "electron's_potential_energy_over_the_mean_at_O_eV": -0.3}}, "search": "20 relaxations at neighbouring places, 60 NEBs and 63 saddles", "hops": [{"hop": "the vacancy moves", "saddles_on_the_way": 3, "at_the_highest": "a rearrangement on the way", "film's_change": {"furthest_move": "O by 2.07 Å", "move_over_0.5_Å": "11 O, 9 Zn and 5 Ga", "bonds_broken": "4 Ga–O and 6 Zn–O", "bonds_made": "2 Ga–O and 11 Zn–O"}, "saddle": {"its_unstable_mode_moves_most": "O", "moving_O's_metals": "Ga at 1.78 Å (4 O), Zn at 1.93 Å (4 O), Zn at 1.96 Å (4 O)", "atoms_within_3.5_Å_of_the_moving_O_xyz": "O 0.00 0.00 0.00; Ga 0.46 -0.03 -1.72; Zn -0.09 1.70 0.91; Zn -0.55 -1.14 1.50; Zn 2.26 -0.97 0.69; O -0.31 0.62 2.53; O 2.21 0.64 -1.43; O -0.06 -1.84 -2.10; O 1.25 -1.77 2.09; O -1.75 2.56 0.30; O -1.64 -2.57 0.89; O 1.45 2.79 0.84; Ga -3.04 1.29 -0.05; O -2.85 0.41 -1.68; Zn 2.85 1.73 0.08; O -0.01 0.83 -3.29; Zn -1.47 -2.86 -1.10; O 2.92 0.52 1.82", "imaginary_wavenumber_cm⁻¹": 127}, "end": {"metals_about_the_emptied_site": "Ga2Zn"}, "end_over_the_start_eV": {"r²SCAN": -0.38, "HSE06": -0.41, "DD-PBE0": -0.41, "HISS": -0.34, "HSE06, relaxed": -0.41}, "barrier_eV": {"r²SCAN": 0.88, "HSE06": 0.92, "DD-PBE0": 0.94, "HISS": 0.99, "HSE06, relaxed": 0.92}, "barrier's_range_across_methods": {"eV": 0.11, "percent_of_their_mean": 12}, "zero-point_change_eV": -0.03, "other_saddles_that_slow_it": [{"over_r²SCAN's_highest_eV": {"r²SCAN": -0.04, "HSE06": -0.05, "DD-PBE0": -0.05, "HISS": -0.03}, "imaginary_wavenumber_cm⁻¹": 76, "zero-point_change_eV": -0.02, "prefactor_THz": {"100 °C": 7.4, "250 °C": 7.0, "400 °C": 6.8}}], "rates": {"100 °C": {"prefactor_THz": 22.0, "log10_of_the_rate_per_second": {"r²SCAN": 1.2, "HSE06": 0.8, "DD-PBE0": 0.4, "HISS": -0.3, "HSE06, relaxed": 0.8}, "range_in_decades": 1.6}, "250 °C": {"prefactor_THz": 21.0, "log10_of_the_rate_per_second": {"r²SCAN": 4.5, "HSE06": 4.2, "DD-PBE0": 4.0, "HISS": 3.4, "HSE06, relaxed": 4.2}, "range_in_decades": 1.1}, "400 °C": {"prefactor_THz": 21.0, "log10_of_the_rate_per_second": {"r²SCAN": 6.4, "HSE06": 6.1, "DD-PBE0": 5.9, "HISS": 5.5, "HSE06, relaxed": 6.1}, "range_in_decades": 0.9}}, "notes": ["Its rates count the other saddle given too, while the barrier and the prefactor beside them are those of r²SCAN's highest alone. A height over it is from single points at both saddles, as the search left them, with spin tested only at a narrow gap. Relaxed HSE06 takes HSE06's."]}, {"hop": "the vacancy moves", "saddles_on_the_way": 4, "at_the_highest": "a rearrangement on the way", "film's_change": {"furthest_move": "O by 2.16 Å", "move_over_0.5_Å": "11 O, 3 Zn and 1 Ga", "bonds_broken": "1 Ga–O and 9 Zn–O", "bonds_made": "1 Ga–O and 11 Zn–O"}, "saddle": {"its_unstable_mode_moves_most": "O", "moving_O's_metals": "Ga at 1.80 Å (4 O), Zn at 1.94 Å (5 O), Ga at 2.25 Å (5 O), Zn at 2.37 Å (4 O)", "atoms_within_3.5_Å_of_the_moving_O_xyz": "O 0.00 0.00 0.00; Ga 1.11 -0.39 -1.37; Zn 0.05 0.48 1.88; Ga 0.45 -2.12 0.60; Zn -0.86 2.20 -0.25; O -1.12 -1.72 1.74; O 2.21 -1.63 -0.37; O -0.01 -0.95 -2.78; O 1.91 0.03 2.25; O 2.08 0.95 -2.04; Zn -1.44 -1.96 -1.87; O -0.01 2.77 1.42; O -2.80 -1.25 -0.70; O -0.30 -3.10 -0.73; O -2.71 1.86 -0.08", "imaginary_wavenumber_cm⁻¹": 153}, "end": {"metals_about_the_emptied_site": "GaZn3"}, "end_over_the_start_eV": {"r²SCAN": 0.66, "HSE06": 0.65, "DD-PBE0": 0.66, "HISS": 0.7, "HSE06, relaxed": 0.65}, "barrier_eV": {"r²SCAN": 0.9, "HSE06": 0.91, "DD-PBE0": 0.94, "HISS": 1.03, "HSE06, relaxed": 0.92}, "barrier's_range_across_methods": {"eV": 0.12, "percent_of_their_mean": 13}, "zero-point_change_eV": -0.04, "rates": {"100 °C": {"prefactor_THz": 49.0, "log10_of_the_rate_per_second": {"r²SCAN": 1.5, "HSE06": 1.4, "DD-PBE0": 1.0, "HISS": -0.2, "HSE06, relaxed": 1.3}, "range_in_decades": 1.7}, "250 °C": {"prefactor_THz": 44.0, "log10_of_the_rate_per_second": {"r²SCAN": 4.9, "HSE06": 4.8, "DD-PBE0": 4.6, "HISS": 3.7, "HSE06, relaxed": 4.8}, "range_in_decades": 1.2}, "400 °C": {"prefactor_THz": 41.0, "log10_of_the_rate_per_second": {"r²SCAN": 6.8, "HSE06": 6.8, "DD-PBE0": 6.6, "HISS": 5.9, "HSE06, relaxed": 6.7}, "range_in_decades": 0.9}}}, {"hop": "the vacancy moves", "saddles_on_the_way": 3, "at_the_highest": "a rearrangement on the way", "film's_change": {"furthest_move": "O by 1.71 Å", "move_over_0.5_Å": "5 O, 3 Zn and 2 Ga", "bonds_broken": "2 Ga–O and 4 Zn–O", "bonds_made": "1 Ga–O and 7 Zn–O"}, "saddle": {"its_unstable_mode_moves_most": "O", "moving_O's_metals": "Ga at 1.79 Å (4 O), Zn at 1.97 Å (4 O), Ga at 2.16 Å (5 O)", "atoms_within_3.5_Å_of_the_moving_O_xyz": "O 0.00 0.00 0.00; Ga 0.62 0.03 1.68; Zn -1.55 0.69 -1.02; Ga 1.04 1.85 -0.37; O -0.13 1.65 -1.94; O 2.08 1.02 1.20; Zn -1.28 -2.33 1.02; O -0.89 0.81 2.62; O -2.21 -0.83 -1.97; Zn 0.82 0.24 -3.03; O -2.81 1.40 0.25; Ga -2.56 0.53 1.81; O 0.85 -1.23 2.95; O -2.83 -1.31 1.39", "imaginary_wavenumber_cm⁻¹": 116}, "end": {"metals_about_the_emptied_site": "GaZn2"}, "end_over_the_start_eV": {"r²SCAN": 0.3, "HSE06": 0.34, "DD-PBE0": 0.35, "HISS": 0.4, "HSE06, relaxed": 0.35}, "barrier_eV": {"r²SCAN": 1.14, "HSE06": 1.26, "DD-PBE0": 1.31, "HISS": 1.44, "HSE06, relaxed": 1.26}, "barrier's_range_across_methods": {"eV": 0.3, "percent_of_their_mean": 23}, "zero-point_change_eV": -0.05, "rates": {"100 °C": {"prefactor_THz": 280.0, "log10_of_the_rate_per_second": {"r²SCAN": -1.0, "HSE06": -2.5, "DD-PBE0": -3.2, "HISS": -5.1, "HSE06, relaxed": -2.6}, "range_in_decades": 4.1}, "250 °C": {"prefactor_THz": 240.0, "log10_of_the_rate_per_second": {"r²SCAN": 3.4, "HSE06": 2.3, "DD-PBE0": 1.8, "HISS": 0.5, "HSE06, relaxed": 2.3}, "range_in_decades": 2.9}, "400 °C": {"prefactor_THz": 230.0, "log10_of_the_rate_per_second": {"r²SCAN": 5.8, "HSE06": 4.9, "DD-PBE0": 4.6, "HISS": 3.6, "HSE06, relaxed": 4.9}, "range_in_decades": 2.3}}}]}, {"charge": "0", "start": {"vacant_O_site_in_the_perfect_film": {"its_metals_(and_how_many_O_each_has)": "Ga at 1.81 Å (4 O), Ga at 1.86 Å (4 O), Zn at 1.95 Å (4 O)", "Bader_charge_e": -1.32, "electron's_potential_energy_over_the_mean_at_O_eV": 0.02}, "trapped_electrons": {"of_the_highest_filled_level": "Ga with 3 O has 16% (and gains 0.61 e), Ga with 3 O has 16% (and gains 0.59 e)", "closest_of_those_metals": "Ga–Ga at 2.42 Å, against 3.01 in the perfect film"}}, "search": "12 relaxations at neighbouring places, 20 NEBs and 21 saddles", "ionising": "It can give electrons to the conduction band. In r²SCAN the lowest such way found has its top 1.40 eV over the start. That is only an upper bound, and has no rate, since the band lies well over its true edge at this k-point. That way is lower than any hop that was found at this charge, so in r²SCAN it would probably ionise first.", "hops": [{"hop": "the vacancy moves", "saddles_on_the_way": 2, "film's_change": {"furthest_move": "O by 2.12 Å", "move_over_0.5_Å": "2 O, 1 Zn and 1 Ga", "bonds_broken": "2 Ga–O and 1 Zn–O", "bonds_made": "3 Ga–O and 2 Zn–O"}, "saddle": {"its_unstable_mode_moves_most": "O", "moving_O's_metals": "Zn at 1.92 Å (4 O), Ga at 2.06 Å (4 O), Zn at 2.06 Å (4 O)", "atoms_within_3.5_Å_of_the_moving_O_xyz": "O 0.00 0.00 0.00; Zn -1.51 0.12 1.18; Ga -0.39 -1.78 -0.95; Zn 2.01 -0.24 -0.42; Ga 0.87 1.37 2.03; Ga -0.58 0.12 -2.74; O 1.55 -1.94 -1.33; O -0.61 -2.94 0.47; O 2.48 1.45 -1.36; O -0.78 1.93 -2.44; O -3.01 -1.13 0.54; Zn 1.05 2.51 -1.96; O -1.35 -1.06 2.89; O 3.31 0.28 1.01", "imaginary_wavenumber_cm⁻¹": 317}, "end": {"trapped_electrons": {"of_the_highest_filled_level": "Ga with 3 O has 26% (and gains 0.91 e), Zn with 4 O has 10% (and gains 0.19 e)", "closest_of_those_metals": "Ga–Zn at 2.65 Å, against 3.30 in the perfect film"}, "metals_about_the_emptied_site": "GaZn2"}, "end_over_the_start_eV": {"r²SCAN": 0.6, "HSE06": 0.61, "DD-PBE0": 0.66, "HISS": 0.85}, "barrier_eV": {"r²SCAN": 2.16, "HSE06": 2.44, "DD-PBE0": 2.6, "HISS": 2.99, "HSE06, relaxed": 2.44}, "barrier's_range_across_methods": {"eV": 0.83, "percent_of_their_mean": 33}, "zero-point_change_eV": -0.12, "rates": {"100 °C": {"prefactor_THz": 2400.0, "log10_of_the_rate_per_second": {"HSE06": -17.6, "DD-PBE0": -19.8, "HISS": -25.0, "HSE06, relaxed": -17.6}, "range_in_decades": 7.4}, "250 °C": {"prefactor_THz": 1400.0, "log10_of_the_rate_per_second": {"HSE06": -8.4, "DD-PBE0": -9.9, "HISS": -13.7, "HSE06, relaxed": -8.4}, "range_in_decades": 5.3}, "400 °C": {"prefactor_THz": 1200.0, "log10_of_the_rate_per_second": {"HSE06": -3.2, "DD-PBE0": -4.4, "HISS": -7.3, "HSE06, relaxed": -3.2}, "range_in_decades": 4.1}}, "notes": ["At the saddle, in r²SCAN, the highest filled level lies over the conduction edge or within 0.3 eV of it, so in a larger cell the band may take its electrons.", "At the saddle, in HSE06, DD-PBE0 and HISS, two electrons are unpaired, though the structure was found without spin.", "At the end, relaxing in HSE06 led to another structure, with a move of 0.8 Å, so that has no value.", "Its prefactor is unusually large, as the modes are much softer at the saddle. The harmonic rate may be too high, or another of its saddles may limit it."]}]}], "note_on_the_runs": "A run of rough relaxations has up to four, with the time of all and the steps of the longest.", "run_times": ["rough r²SCAN relaxations of a search, in our DFT code, 10 runs (149 atoms): 174 to 1,216 s each on 4 vCPUs (AMD EPYC, Intel Xeon).", "rough r²SCAN bands, with their saddles and descents, in our DFT code, 24 runs (149 atoms): 303 to 3,364 s each on 8 vCPUs (AMD EPYC, Intel Xeon).", "rough r²SCAN bands, with their saddles and descents, in our DFT code, 56 runs (149 atoms): 150 to 3,193 s each on 4 vCPUs (AMD EPYC, Intel Xeon).", "r²SCAN saddle search and single point, in our DFT code, 5 runs (149 atoms): 190 to 781 s each on 8 vCPUs (AMD EPYC, Intel Xeon).", "single points in HSE06, DD-PBE0, HISS, with the search for lower states, in our DFT code, 8 runs (149 atoms): 36 to 276 s each on one H100.", "HSE06 saddle search and single point, in our DFT code, 4 runs (149 atoms): 21 to 26 s each on one H100.", "r²SCAN relaxation and single point, in our DFT code, 4 runs (149 atoms): 140 to 387 s each on 8 vCPUs (AMD EPYC, Intel Xeon).", "HSE06 relaxation and single point, in our DFT code, 4 runs (149 atoms): 19 to 29 s each on one H100.", "the whole cell's rough r²SCAN force constants, by finite differences, in our DFT code, 7 runs (149 atoms): 139 to 206 s each on one H100.", "single points in r²SCAN, HSE06, DD-PBE0, HISS, with the search for lower states, in our DFT code, 2 runs (149 atoms): 35 to 42 s each on one H100."]}